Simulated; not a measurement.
{"reaction": "NbCl5 + SiHCl → Nb(SiHCl2)Cl4", "what": "Insertion in the gas: SiHCl inserts into the Nb–Cl bond.", "about": "One reaction of two uncharged molecules in the gas. The first is a precursor for atomic layer or chemical vapour deposition, a fragment of one or the product of its earlier exchanges, and the other a co-reactant, etchant, by-product or radical that it may meet. Such reactions run where doses overlap, and are only analogues of those on a surface. The reaction was listed by rule, so the same pair may react faster in another way, and its molecules may never have been made. Each is taken as a monomer, though some, such as BH3 and many of Al's, dimerise. Formulas show which atoms are joined, and no multiple bonds.", "method": {"program": "PySCF 2.15.1, in Gaussian basis sets with density fitting. Elements beyond Kr have scalar-relativistic core potentials, and lighter ones no relativity.", "search": "The learned potential OrbMol-v2 searched each molecule's shapes, conformers and spins. It sought the path from random guesses with the bonds half made, and by drawing the free molecules together, and followed each saddle down on both sides. Isomers of one complex are taken to interconvert freely.", "structures": "The lowest few forms of each molecule and the lowest path's saddles were relaxed in ωB97X-D3(BJ), in def2-TZVP with def2-SVP on C and H. So were that path's intermediates, and the reactants' complex and the deepest one where the potential binds them by over 34 kJ/mol, in one whole spin. That functional also gave the harmonic vibrations (by finite differences), the dipoles, the Mayer bond orders and the Hirshfeld charges, whose free atoms are spherical, spin-restricted Hartree–Fock ones.", "energies": "Single points on those structures in def2-TZVPD, with no counterpoise correction. ωB97M-V is the main method, and each molecule has the spin that is lowest in it. Open shells are unrestricted, and so is a singlet saddle, pair's complex or molecule with a partly filled d shell, where ωB97X-D3(BJ) finds that lower. Those states were tested for stability only in that functional, from which the others start. The d⁰ molecules of Cr, Ru and Os were tested too, unless a doubt says otherwise, but are taken as open shells only where all four functionals prefer that by 8 kJ/mol or more, since exact exchange favours it. Other singlet molecules are restricted and untested. r²SCAN has no exact exchange, and usually puts barriers too low. Spin–orbit coupling is left out, but for the levels of free O, OH and halogen atoms, which are from separate first-order PBE0 runs in our DFT code.", "CCSD(T)": "On restricted Hartree–Fock orbitals with a frozen core, in def2-TZVPP, plus MP2's change on going to def2-QZVPP. It isn't extrapolated to a complete basis. Transition metals' outer s and p shells, and the d shells of Ga to Br and In to I, are correlated in these valence bases with no counterpoise correction, which overbinds their saddles and complexes (by up to 26 kJ/mol, or 39%, in a few tests in MP2).", "thermal_terms": "Ideal gases at 1 bar, of rigid rotors with unscaled harmonic vibrations, each in one conformer. The entropy of modes under about 100 cm⁻¹ is damped by Grimme's formula. All the methods share these terms.", "rates": "Transition-state theory from the free reactants over each saddle, with Eckart's tunnelling. That is in series with their meeting, as hard spheres 5 Å across, and with the products' parting, by detailed balance with such a meeting (or for a single product, with its falling apart at kT/h). They're forward rates, in the limit of high pressure, with any complex in a steady state. An error of 10 kJ/mol changes one eightfold at 300 °C. The shared entropies' error can be tenfold too, and isn't in the spread."}, "known_errors": ["Against measurements on small molecules, ωB97M-V missed three of our five marks. Its reaction enthalpies are off by 7 kJ/mol on average (8%) in 27 cases with no transition metal, which passed, and by 20 (24%) in 14 with one, which missed. Its 16 rates of abstraction are off threefold on average, which passed. Its 12 other rates are off twentyfold, and their changes between like cases by 106%, which missed. The worst are its only two of transition metals: Ti(NMe2)4 with NH3 is ten million times too slow, for no known reason, and Fe(CO)4 with H2, which changes spin, 20,000 times too fast. Its 20 activation energies are off by 7 kJ/mol (42%), which missed. In that order CCSD(T), which lacks that Ti case, is off by 6%, 16%, elevenfold, eightfold and 21%. Four more cases have no calculated rate. Nearly all the rates are of silanes and germanes, and none is of Mo, W, Ru, Rh or Ir, nor of an exchange between centres, a silylation, an addition to an oxo or a transfer of O.", "In 47 random cases with a rate, most of them small, a separate search from other random starts gave one over ten times higher in 1 (2%), by 300,000 times, and over ten times lower in 2.", "DFT refines only the potential's lowest saddle for a stage, unless that fails. "], "molecules": {"NbCl5": {"spin": "singlet", "reacting_bonds": ["Nb–Cl 2.30 Å, order 1.13"], "charges_e": ["Nb +0.74"], "dipole_D": 0.02, "symmetry_number": 6}, "SiHCl": {"spin": "singlet", "dipole_D": 1.05, "symmetry_number": 1}, "Nb(SiHCl2)Cl4": {"spin": "singlet", "reacting_bonds": ["Nb–Si 2.55 Å, order 0.91", "Si–Cl 2.04 Å, order 1.20"], "charges_e": ["Nb +0.60", "Si +0.19"], "dipole_D": 0.98, "symmetry_number": 1}}, "the_parted_bond_in_the_product": "Nb–Cl 4.06 Å, order 0.03", "reaction_enthalpy_at_298_K_kJ_mol": {"ωB97M-V": -192.6, "PW6B95-D3(BJ)": -198.0, "PBE0-D3(BJ)": -205.6, "r²SCAN-D4": -195.9, "CCSD(T)": -189.9, "range": "15.7 kJ/mol, 8% of their mean size", "signs": "agree"}, "of_which_zero_point_kJ_mol": 11.3, "reaction_entropy_at_298_K_J_mol_K": -160.3, "ωB97M-V_reaction_free_energy_at_1_bar_kJ_mol": {"100 °C": -132.2, "200 °C": -115.6, "300 °C": -99.0, "400 °C": -82.5}, "paths": [{"whole_spin": "singlet", "tries": 64, "path": "The lowest found. A lower one may exist.", "stages": [{"no_barrier": "On the potential the free reactants can fall together into the product with no barrier. ωB97X-D3(BJ) single points at 26 places on that approach, from +1 to -242 kJ/mol over those molecules in their lowest spins, show none over 4 kJ/mol, though one between two of them wouldn't show, and that functional and basis tend to bind more than ωB97M-V does."}], "lowest_complexes_found": [{"what": "the reactants' complex", "enthalpy_over_the_free_reactants_at_298_K_kJ_mol": {"ωB97M-V": -101.1, "PW6B95-D3(BJ)": -112.1, "PBE0-D3(BJ)": -113.9, "r²SCAN-D4": -109.8, "range": "12.8 kJ/mol, 12% of their mean size", "signs": "agree"}, "entropy_at_298_K_J_mol_K": -161.6, "parting": ["Nb–Cl 2.57 Å, order 0.55"], "forming": ["Nb–Si 3.19 Å, order 0.26", "Si–Cl 2.25 Å, order 0.74"], "other_bonds_between_the_two": ["Nb–H 1.88 Å, order 0.50"], "charge_on_the_first_reactants_atoms_e": 0.06}]}], "rates": {"no_saddle": "The methods enter only by the reaction's free energy, so their agreement says nothing of the rate's error.", "°C": [100, 200, 300, 400], "log10_rate_constant_cm3_per_molecule_and_s": {"hard spheres": [-9.5, -9.5, -9.4, -9.4]}, "ωB97M-V_log10_chance_per_collision": [0.0, 0.0, 0.0, 0.0], "ωB97M-V_limited_at_300_°C_by": "the reactants' meeting, so this is only a ceiling, and the need to line up can make the real rate far lower"}, "doubts": ["A single product has to lose its energy in collisions, so at a reactor's low pressure the rate can be far lower, or the product may fall apart in another way."], "notes_on_the_results": {"doubts": ["In the product an atom bridges the metal and a Si (Si–Cl 2.08 Å, order 1.02), which its formula doesn't show."]}, "run_times": ["search over shapes, conformers and spins, with the learned potential OrbMol-v2, 3 runs (3 to 9 atoms): 14 to 36 s each on 4 vCPUs (AMD EPYC).", "ωB97X-D3(BJ) relaxations and vibrations, and single points in four functionals, in PySCF (6 atoms): 462 s on 8 vCPUs (AMD EPYC).", "ωB97X-D3(BJ) relaxations and vibrations, and single points in four functionals, in PySCF (3 atoms): 33 s on 4 vCPUs (AMD EPYC).", "ωB97X-D3(BJ) relaxations and vibrations, and single points in four functionals, in PySCF (9 atoms): 854 s on 16 vCPUs (AMD EPYC).", "search for a reaction's path, with the learned potential OrbMol-v2 (9 atoms): 145 s on 16 vCPUs (Intel Xeon).", "ωB97X-D3(BJ) single points along a path, in PySCF (9 atoms): 368 s on 16 vCPUs (AMD EPYC).", "ωB97X-D3(BJ) relaxation of a complex, its vibrations, and single points in four functionals, in PySCF (9 atoms): 1,052 s on 16 vCPUs (Intel Xeon).", "CCSD(T) in a triple-zeta basis, and MP2 in that and a quadruple-zeta one, in PySCF, 2 runs (6 to 9 atoms): 583 to 3,383 s each on 16 vCPUs (AMD EPYC, Intel Xeon).", "CCSD(T) in a triple-zeta basis, and MP2 in that and a quadruple-zeta one, in PySCF (3 atoms): 40 s on 4 vCPUs (AMD EPYC)."]}